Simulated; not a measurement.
{"property": "nucleation of a metal on a surface: a small cluster, flat against heaped", "metal": "Rh", "atoms": 6, "substrate": "bare β-Mo₂N(001)", "series": ["Rh clusters on bare β-Mo₂N(001), by the number of atoms", "Clusters of 6 atoms on bare β-Mo₂N(001), by the metal", "Clusters of 6 Rh atoms, by the substrate"], "slab": "The slab was cut from the bulk crystal, with 4 atomic layers. The lowest 2 are held at the bulk's places. Its cell has 96 atoms. In r²SCAN+rVV10 this slab is slightly lower with weak magnetic moments, which may be an artefact of the functional.", "method": "Plane-wave PAW DFT, with a dipole correction, a 3×3 k-mesh and 0.15 eV of Gaussian smearing, from which the energies are extrapolated to none. PBEsol (cutoff 510 eV) chose the structures. r²SCAN+rVV10 (510 eV) and RPBE (510 eV) relaxed those again wherever they give a value, with no wider search. All are on r²SCAN+rVV10's lattice. In the DFT code each final energy had a search for lower electronic states with collinear spins, which doesn't try every magnetic order. There is no spin–orbit, zero-point or thermal term, and no vibrations were calculated. The free atom is in each method's lowest state, which needn't be the real atom's.", "search": "The learned potentials PET-MAD-S v1.6.0 and PET-OMat-S v1.0.0 (with D3) and a third one relaxed 490 random, grown and altered starts, and any that split or came within 4.3 Å of its periodic image was dropped. PBEsol at 450 eV on a 2×2 k-mesh shifted off Γ began to relax 21 of their low structures, and went on with 7, of which 3 had the full settings. A potential also chose some of the relaxations' steps, but every structure here ends on DFT's own forces (at most 0.06 eV/Å, or 0.08 in the other relaxed methods).", "definitions": "A cluster is heaped if an atom sits on top of others, or stands over 1.2 Å above one and clearly further from the slab, so an upright one counts. Any other is called flat, and can be tilted, puckered or even three-dimensional. Either may be a saddle. One under which a bond of the slab has parted counts apart, as reacted. Reactions, alloying and defects weren't searched for. But for their difference, the energies are of the lower of flat and heaped, and a positive binding is a gain.", "known_errors": "This method missed our own marks against measurements. In r²SCAN+rVV10, dimers' binding on metals had a median error of 47% (0.09 eV; always guessing the measured median gives 34%), too strong in 6 of 14, with the right sign in 10 of 11 changes over 0.1 eV. Lone atoms' binding, nearly all on metals, had a median error of 26% (0.53 eV; always guessing the measured median gives 15%), too strong in 21 of 26, with the right sign in 48 of 62 changes over 0.1 eV. Whether the flat cluster of six is the lower gave the observed wetting in 50 of 59 pairs, and wrongly said 'wets' in 9 and 'does not wet' in 0, while guessing that metals alone are wetted gets 50. No nitride, silica or passivated face was among these. A search of twice the effort from another seed, on 25 random pairs of this sort, ended over 0.1 eV lower for 8 of 129 structures and as much higher for 1 (by at most 1.2 eV, or 11% of that one's binding against free atoms). It found 6 forms that the first hadn't, and missed 3. With a denser mesh (and a metal one layer thicker) or a wider sheet, the binding per atom of 12 clusters of four against free atoms moved by at most 0.09 eV (2%). Heaped less flat moved by at most 0.11 eV (10% of its mean size), but for one case whose new search missed the lowest heap, by 2.0 eV.", "doubts": ["Some of these results are doubtful; see the notes after them."], "note": "Its flat form's atoms differ in height by 0.8 Å, so that form isn't a level layer.", "energies_eV": {"heaped less flat, for the whole cluster (positive if flat is lower)": {"PBEsol": 0.38, "r²SCAN+rVV10": 0.27, "RPBE": -0.08}, "binding per atom, against lone adatoms": {"PBEsol": 0.04, "r²SCAN+rVV10": 0.03, "RPBE": -0.12}, "binding of the last atom, against a lone adatom": {"PBEsol": -0.21, "r²SCAN+rVV10": -0.27, "RPBE": -0.6}, "energy per atom over the bulk metal": {"PBEsol": 0.63, "r²SCAN+rVV10": 0.62, "RPBE": 0.52}, "binding per atom, against free atoms": {"PBEsol": 6.05, "r²SCAN+rVV10": 5.17, "RPBE": 4.47}, "binding against two clusters, of 4 and 2 atoms": {"PBEsol": 0.65, "r²SCAN+rVV10": 0.64, "RPBE": 0.42}, "binding against two clusters, of 3 and 3 atoms": {"PBEsol": 0.68, "r²SCAN+rVV10": 0.72, "RPBE": 0.41}}, "agreement_on_the_sign": {"heaped less flat, for the whole cluster (positive if flat is lower)": "the methods disagree", "binding per atom, against lone adatoms": "too close to tell, as a value is within 0.04 eV of zero"}, "structures_in_PBEsol": {"surface_cell_ang": [[12.01, 0.0], [0.0, 12.01]], "flat": {"shape": "planar", "raised_atoms": 0, "distances_between_neighbours_ang": [2.58, 2.74, 2.75, 2.76, 2.9, 3.01], "each_atom's_nearest_in_the_slab_ang": ["Mo 2.48, Mo 2.54, Mo 2.54, Mo 2.58, Mo 2.84", "Mo 2.45, Mo 2.63, Mo 2.75, Mo 2.75", "Mo 2.44, Mo 2.60, Mo 2.61", "N 1.94", "N 1.92", "Mo 2.48, Mo 2.56, Mo 2.72, Mo 2.82"], "heights_over_the_clean_slab's_highest_atom_but_H_ang": [0.79, 1.45, 1.38, 1.49, 1.6, 1.4], "largest_move_of_a_slab_atom_but_H_ang": 0.45, "bader_charge_e": -2.39, "atoms'_Hirshfeld_moments_muB": [0.0, 0.0, 0.0, 0.0, 0.0, 0.0], "moment_of_the_cell_muB": 0.0, "work_function_eV": 4.29, "binding_within_the_cluster_lifted_off_and_frozen_eV": 13.18, "binding_of_that_frozen_cluster_to_the_slab_eV": 23.09, "distance_to_its_periodic_image_ang": 6.3, "atoms_from_its_middle_ang": ["Rh -0.37 -2.34 -0.56", "Rh 2.48 0.49 0.10", "Rh -3.27 0.57 0.03", "Rh -0.53 0.31 0.14", "Rh 2.07 -2.24 0.25", "Rh -0.38 3.20 0.05"], "nearest_slab_atoms_ang": ["N 2.82 -2.68 -1.46", "N -0.22 0.64 -1.75", "Mo -2.28 -1.06 -1.49", "Mo 1.27 -0.73 -1.65", "Mo -1.85 2.05 -1.59", "Mo -1.88 -4.08 -1.63", "Mo 1.28 2.13 -1.58", "Mo 1.09 -4.19 -1.60", "Mo -4.78 1.91 -1.61", "Mo -1.78 4.84 -1.61", "Mo 4.07 1.91 -1.64", "Mo 4.11 -0.92 -1.61", "Mo 1.07 4.92 -1.66", "Mo -4.93 -0.98 -1.66", "Mo -0.40 -2.64 -3.38", "N -3.52 -2.63 -1.34", "N -3.43 3.53 -1.39", "N -0.42 -5.59 -1.34", "N -6.36 0.52 -1.36"]}, "heaped": {"shape": "three-dimensional", "raised_atoms": 1, "distances_between_neighbours_ang": [2.45, 2.47, 2.47, 2.74, 2.74, 2.76, 2.77], "each_atom's_nearest_in_the_slab_ang": ["Mo 3.37", "N 1.95", "Mo 2.44, Mo 2.64, Mo 2.64", "Mo 2.52, Mo 2.53, Mo 2.68, Mo 2.77", "Mo 2.45, Mo 2.64, Mo 2.64", "Mo 2.51, Mo 2.54, Mo 2.68, Mo 2.77"], "heights_over_the_clean_slab's_highest_atom_but_H_ang": [3.05, 1.55, 1.35, 1.32, 1.34, 1.32], "largest_move_of_a_slab_atom_but_H_ang": 0.4, "bader_charge_e": -2.13, "atoms'_Hirshfeld_moments_muB": [0.0, 0.0, 0.0, 0.0, 0.0, 0.0], "moment_of_the_cell_muB": 0.0, "work_function_eV": 4.26, "binding_within_the_cluster_lifted_off_and_frozen_eV": 15.31, "binding_of_that_frozen_cluster_to_the_slab_eV": 20.58, "distance_to_its_periodic_image_ang": 6.5, "atoms_from_its_middle_ang": ["Rh 1.12 -1.13 1.39", "Rh -0.25 0.25 -0.11", "Rh 2.48 0.06 -0.31", "Rh -3.01 0.29 -0.33", "Rh -0.06 -2.47 -0.31", "Rh -0.28 3.01 -0.33"], "nearest_slab_atoms_ang": ["N -0.31 0.32 -2.05", "Mo 1.28 -1.27 -1.97", "Mo -1.79 1.80 -1.94", "Mo -1.89 -1.39 -1.87", "Mo 1.39 1.89 -1.87", "Mo 1.17 -4.17 -1.92", "Mo 4.17 -1.17 -1.92", "Mo -4.64 1.70 -1.91", "Mo -1.69 4.65 -1.91", "Mo -4.72 -1.17 -1.95", "Mo 1.17 4.72 -1.95", "Mo -1.70 -4.23 -1.95", "Mo 4.23 1.70 -1.95", "N 2.82 -2.82 -1.77", "N -3.34 3.34 -1.67"]}}, "lone_adatom": {"binding_against_the_free_atom_eV": {"PBEsol": 6.01, "r²SCAN+rVV10": 5.14, "RPBE": 4.59}, "in_PBEsol": {"each_atom's_nearest_in_the_slab_ang": ["Mo 2.60, Mo 2.60, Mo 2.65, Mo 2.65"], "heights_over_the_clean_slab's_highest_atom_but_H_ang": [1.35], "largest_move_of_a_slab_atom_but_H_ang": 0.09, "bader_charge_e": -0.57, "atoms'_Hirshfeld_moments_muB": [0.0], "moment_of_the_cell_muB": 0.0, "work_function_eV": 3.9}}, "free_atom's_unpaired_electrons": {"PBEsol": 3.0, "r²SCAN+rVV10": 3.0, "RPBE": 3.0}, "bulk_metal_cohesive_energy_eV": {"PBEsol": 6.67, "r²SCAN+rVV10": 5.79, "RPBE": 4.99}, "clean_slab_in_PBEsol": {"work_function_eV": 3.91}, "other_runs": "Those of the lone adatom, the clean slab and the other references are in this pair's record of two atoms, and each smaller cluster's in its own.", "notes_on_the_results": {"doubts": ["With 2 and 3 Rh a reacted structure lies lower in PBEsol, so the intact ones that the energies use are only metastable.", "The program questioned the state or energy of the flat cluster in r²SCAN+rVV10 (unconfirmed_state).", "The clean slab is magnetic in r²SCAN+rVV10, which may be an artefact, and the energies there include whatever of that magnetism the metal quenches."]}, "run_times": ["relaxations with a learned potential, and not DFT, 5 runs (102 atoms): 1 to 33 s each on one shared H100.", "search for a cluster's structures on the learned potential PET-MAD-S v1.6.0 (102 atoms): 744 s on 8 vCPUs (AMD EPYC).", "search for a cluster's structures on the learned potential PET-OMat-S v1.0.0 (102 atoms): 549 s on 8 vCPUs (AMD EPYC).", "PBEsol points of a first look at a cluster, in the DFT code, 10 runs (102 atoms): 130 to 408 s each on 16 vCPUs (AMD EPYC, Intel Xeon).", "PBEsol points of a first look at a cluster (first steps chosen on PET-MAD-S v1.6.0, corrected to them), in the DFT code, 4 runs (102 atoms): 139 to 369 s each on 16 vCPUs (AMD EPYC, Intel Xeon).", "PBEsol points of a first look at a cluster (first steps chosen on PET-OMat-S v1.0.0, corrected to them), in the DFT code, 7 runs (102 atoms): 135 to 296 s each on 16 vCPUs (AMD EPYC, Intel Xeon).", "PBEsol points that relax a cluster (first steps chosen on PET-OMat-S v1.0.0, corrected to them), in the DFT code, 2 runs (102 atoms): 159 to 289 s each on 8 vCPUs (AMD EPYC, Intel Xeon).", "PBEsol points that relax a cluster, in the DFT code, 3 runs (102 atoms): 145 to 644 s each on 8 vCPUs (Intel Xeon).", "PBEsol points that relax a cluster (first steps chosen on PET-MAD-S v1.6.0, corrected to them), in the DFT code, 2 runs (102 atoms): 122 to 239 s each on 8 vCPUs (AMD EPYC, Intel Xeon).", "PBEsol points that relax a cluster, with the search for lower states (first steps chosen on PET-OMat-S v1.0.0, corrected to them), in the DFT code (102 atoms): 348 s on 32 vCPUs (AMD EPYC).", "PBEsol points that relax a cluster, with the search for lower states, in the DFT code, 2 runs (102 atoms): 300 to 460 s each on 32 vCPUs (AMD EPYC, Intel Xeon).", "r²SCAN+rVV10 points that relax a cluster, with the search for lower states (first steps chosen on PET-OMat-S v1.0.0, corrected to them), in the DFT code (102 atoms): 3,272 s on 32 vCPUs (AMD EPYC).", "RPBE points that relax a cluster, with the search for lower states (first steps chosen on PET-OMat-S v1.0.0, corrected to them), in the DFT code (102 atoms): 1,123 s on 32 vCPUs (Intel Xeon).", "PBEsol single points of a cluster lifted off its slab, with the search for lower states, in the DFT code, 2 runs (6 atoms): 103 to 466 s each on 8 vCPUs (AMD EPYC, Intel Xeon).", "r²SCAN+rVV10 points that relax a cluster, with the search for lower states, in the DFT code (102 atoms): 1,913 s on 32 vCPUs (Intel Xeon).", "RPBE points that relax a cluster, with the search for lower states, in the DFT code (102 atoms): 433 s on 32 vCPUs (AMD EPYC)."]}